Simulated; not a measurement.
{"series": "Local modes of B_Si–O_i(-1) across hosts", "what_changes": "the host", "about": "These values are gathered from the members' own records, and the series may have further members that aren't given here. A pair of members is compared in the methods that have both. The methods disagree on it if two put it in opposite orders, each by more than any stated margin, and it's otherwise too close to tell if one is within that margin. Signs are counted likewise. A percentage is null where the mean size is within the margin. Agreement between methods doesn't show that they're right.", "quantities": [{"quantity": "the harmonic wavenumber of the highest local vibrational mode of the defect's light atoms and their neighbours, in cm⁻¹", "methods_and_checks": ["Plane-wave PAW DFT in VASP, by finite displacements, in cells of 64 to 224 sites. Each method relaxes the defect itself, on one fixed lattice. A mode counts as local only outside the host's phonon bands, so a defect with none may still vibrate faster than one whose mode lies in a gap between them. Another method's value is for the mode that is highest in r²SCAN, though it may not be that method's own highest. It's r²SCAN's value times their ratio, which may be from a smaller cell or fewer k-points. A small v is a vacancy. For modes of heavier atoms, r²SCAN passed a check against 45 measured lines in semiconductors, with none in an oxide. It found no mode for one. Its harmonic values of the rest were 2.0% off on average and 9% at worst, and its changes between defects in one host were 8% off, with the right sign in 269 of the 270 that were over 3%. HSE06 was about 2% off, and PBEsol and RPBE 3 to 4% too low."], "members": [{"member": "4H-SiC", "note": "In r²SCAN it lies 28% above the host's phonon bands. The light atom with the largest share is O (57%), which is nearest to C at 1.42 Å and B at 1.43 Å.", "r²SCAN": 1224.0, "HSE06": 1278.0, "PBEsol": 1213.0, "RPBE": 1196.0}, {"member": "SiGe, ordered as zinc blende (the real alloy is random)", "note": "In r²SCAN it lies 148% above the host's phonon bands. The light atom with the largest share is O (77%), which is nearest to Si at 1.60 Å and Ge at 1.81 Å. Its form may be metastable in r²SCAN.", "r²SCAN": 1032.0, "HSE06": 1053.0, "PBEsol": 975.0, "RPBE": 967.0}, {"member": "silicon", "note": "In r²SCAN it lies 122% above the host's phonon bands. The light atom with the largest share is O (81%), which is nearest to Si at 1.61 Å and Si at 1.62 Å.", "r²SCAN": 1152.0, "HSE06": 1159.0, "PBEsol": 1067.0, "RPBE": 1071.0}], "agreement": {"margin": 10.0, "all methods": {"on_each_member's_sign": {"agree": 3, "disagree": 0}, "on_each_pair's_order": {"agree": 3, "disagree": 0}}, "HSE06 against r²SCAN": {"on_each_member's_sign": {"agree": 3, "disagree": 0}, "on_each_pair's_order": {"agree": 3, "disagree": 0}, "mean_difference": 27.3, "mean_absolute_difference_as_percent_of_the_mean_size": 2.4, "mean_absolute_difference_in_changes_between_members_as_percent_of_their_mean_size": 24.5}, "PBEsol against r²SCAN": {"on_each_member's_sign": {"agree": 3, "disagree": 0}, "on_each_pair's_order": {"agree": 3, "disagree": 0}, "mean_difference": -51.0, "mean_absolute_difference_as_percent_of_the_mean_size": 4.5, "mean_absolute_difference_in_changes_between_members_as_percent_of_their_mean_size": 38.5}, "RPBE against r²SCAN": {"on_each_member's_sign": {"agree": 3, "disagree": 0}, "on_each_pair's_order": {"agree": 3, "disagree": 0}, "mean_difference": -58.0, "mean_absolute_difference_as_percent_of_the_mean_size": 5.1, "mean_absolute_difference_in_changes_between_members_as_percent_of_their_mean_size": 27.6}}}]}